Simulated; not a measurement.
{"material": "amorphous Ge₃₂Sb₉Si₉Se₃₂S₁₈", "family": "chalcogenide glasses", "design": {"Ge": 32, "As": 0, "Sb": 9, "Si": 9, "Ga": 0, "chalcogens": {"Se": 64, "S": 36}}, "nominal_atomic_percent": {"Ge": 32, "Sb": 9, "Si": 9, "Se": 32.0, "S": 18.0}, "method": "One small cell of this glass, which a learned potential quenched from the melt. r²SCAN-D3 in the DFT code relaxed the atoms without spin, in a cell whose volume the potential had set, and HSE06 was run on the result. A gap lies between a cell's highest filled and lowest empty levels at Γ. The gap without tail states leaves about four orbitals per hundred atoms out of each band. The formation energy is from the elements' crystals, with no correction. The quench is many orders of magnitude faster than any real melt's, and the glass has no hydrogen or pores, so a deposited film may be denser or lighter. This composition may crystallise or unmix when it is really melted. In tests r²SCAN-D3 lowered the potential's resting cells by 20 to 75 meV/atom, so the potential's structures are approximate.", "check_against_measurements": "None of these values has been checked against measurements.", "atoms_in_the_cell": {"Ge": 26, "S": 14, "Sb": 8, "Se": 26, "Si": 7}, "shows_crystalline_order": false, "formation_energy_ev_per_atom": -0.187, "r2scan_gap_ev": 0.636, "r2scan_gap_without_tail_states_ev": 1.521, "hse06_gap_ev": 0.954, "hse06_gap_without_tail_states_ev": 1.918, "relaxation": {"converged": true, "steps": 11, "energy_change_ev": -1.736, "largest_force_left_ev_per_angstrom": 0.056}, "structure_from_the_learned_potential": {"cubic_cell_side_angstrom": 13.103, "positions_angstrom": {"Ge": [[12.485, 8.674, 9.89], [6.163, 0.134, 8.571], [5.326, 3.921, 12.974], [7.943, 4.605, 12.238], [5.335, 7.859, 9.259], [7.483, 2.337, 8.875], [6.748, 9.775, 4.849], [10.45, 1.282, 10.564], [8.765, 8.602, 11.152], [3.696, 2.322, 1.09], [5.27, 7.805, 11.78], [2.249, 12.602, 0.477], [0.032, 1.921, 6.551], [8.519, 5.294, 2.834], [0.324, 7.767, 0.816], [11.134, 6.479, 4.344], [2.371, 1.484, 10.349], [1.665, 0.91, 4.912], [10.491, 7.119, 10.221], [2.031, 5.187, 11.267], [5.01, 3.696, 5.093], [3.761, 0.571, 8.252], [6.552, 11.851, 6.397], [9.401, 11.727, 3.657], [11.508, 6.128, 0.808], [10.383, 5.363, 11.87]], "S": [[2.607, 12.235, 11.185], [8.169, 9.999, 3.081], [4.299, 9.67, 12.685], [0.82, 8.64, 4.718], [13.003, 0.863, 8.562], [11.365, 1.455, 5.181], [6.285, 5.721, 2.841], [10.6, 8.266, 5.647], [12.815, 4.074, 7.297], [0.305, 7.781, 7.955], [9.92, 7.062, 2.258], [10.591, 0.243, 12.679], [6.624, 4.484, 8.515], [7.366, 11.948, 12.265]], "Sb": [[2.843, 2.99, 3.539], [2.71, 12.032, 6.407], [0.73, 6.185, 4.887], [1.57, 5.524, 2.207], [12.61, 0.621, 3.231], [7.856, 1.459, 4.674], [7.495, 9.691, 9.062], [0.693, 11.607, 8.473]], "Se": [[8.938, 12.417, 5.992], [4.567, 0.133, 1.001], [5.613, 0.148, 4.66], [8.678, 3.586, 1.236], [3.973, 5.969, 12.824], [4.123, 5.925, 5.678], [12.421, 4.24, 1.951], [9.765, 12.098, 9.532], [8.131, 2.25, 11.188], [7.395, 7.655, 5.799], [9.699, 2.337, 7.804], [1.61, 1.899, 12.952], [11.696, 11.287, 3.222], [11.921, 11.016, 6.806], [1.027, 7.517, 11.562], [8.706, 0.524, 2.444], [7.401, 7.58, 12.858], [9.839, 5.938, 8.267], [3.565, 9.545, 9.097], [3.641, 2.808, 7.238], [4.781, 8.983, 3.74], [10.289, 9.863, 12.522], [3.301, 5.844, 9.151], [4.68, 2.619, 10.828], [9.525, 4.739, 4.868], [11.873, 3.784, 10.749]], "Si": [[9.466, 11.826, 11.757], [6.342, 11.629, 10.387], [4.634, 4.009, 8.967], [12.528, 8.884, 6.336], [4.19, 10.783, 10.886], [5.676, 7.03, 4.461], [11.076, 4.034, 8.555]]}}, "structure_relaxed_by_dft": {"cubic_cell_side_angstrom": 13.103, "positions_angstrom": {"Ge": [[12.542, 8.82, 9.789], [6.167, 0.122, 8.615], [5.14, 3.846, 0.077], [7.805, 4.665, 12.093], [5.379, 7.566, 9.195], [7.504, 2.271, 9.028], [6.643, 9.925, 4.962], [10.471, 1.248, 10.552], [8.947, 8.466, 11.159], [3.462, 2.327, 1.329], [5.353, 7.701, 11.755], [2.586, 12.393, 0.725], [13.001, 1.765, 6.46], [8.376, 5.509, 2.782], [0.204, 7.893, 0.833], [11.06, 6.52, 4.249], [2.296, 1.165, 10.396], [1.586, 0.819, 4.85], [10.735, 7.057, 10.209], [1.985, 5.583, 11.446], [4.909, 3.626, 5.279], [3.73, 0.53, 8.267], [6.669, 12.09, 6.312], [9.392, 11.764, 3.499], [11.54, 6.053, 0.698], [10.289, 5.276, 11.806]], "S": [[2.745, 12.082, 11.318], [7.901, 10.193, 3.097], [4.445, 9.567, 12.681], [0.884, 8.567, 4.59], [12.916, 0.668, 8.441], [11.294, 1.621, 4.969], [6.164, 5.995, 2.886], [10.647, 8.258, 5.617], [12.672, 3.918, 7.237], [0.403, 7.761, 7.878], [9.95, 7.119, 2.206], [10.906, 0.092, 12.556], [6.541, 4.324, 8.633], [7.556, 11.988, 12.321]], "Sb": [[2.648, 3.022, 3.841], [2.888, 12.038, 6.26], [0.672, 6.106, 4.537], [1.393, 5.533, 1.824], [12.495, 0.604, 3.081], [8.086, 1.641, 4.561], [7.896, 9.905, 9.162], [0.853, 11.529, 8.261]], "Se": [[9.043, 12.553, 5.847], [4.781, 0.338, 1.134], [5.693, 0.479, 4.71], [8.473, 3.74, 1.278], [3.964, 6.093, 12.978], [3.907, 5.966, 5.614], [12.293, 4.1, 1.861], [9.825, 11.67, 9.461], [8.167, 2.164, 11.302], [7.226, 7.817, 5.938], [9.51, 2.341, 7.695], [1.442, 1.501, 0.304], [11.613, 11.174, 3.13], [12.12, 10.945, 6.597], [1.146, 7.925, 11.528], [8.918, 0.662, 2.327], [7.485, 7.582, 12.872], [9.818, 5.906, 8.3], [3.963, 9.618, 8.97], [3.458, 2.851, 7.37], [4.615, 9.193, 3.975], [10.381, 9.742, 12.622], [3.364, 5.934, 9.237], [4.407, 2.602, 10.992], [9.329, 4.924, 4.842], [11.721, 3.584, 10.712]], "Si": [[9.638, 11.701, 11.781], [6.518, 11.633, 10.485], [4.519, 3.941, 9.131], [12.636, 8.776, 6.228], [4.392, 10.742, 10.917], [5.509, 7.169, 4.594], [10.941, 3.964, 8.502]]}}, "run_times": ["a learned potential's quench at 0.5 K/ps in LAMMPS, 4 melts to a run, 4 runs (400 atoms): 5,966 to 8,930 s each on 4 vCPUs (AMD EPYC, Intel Xeon).", "a learned potential's quench of 6 small cells in LAMMPS (82 atoms): 344 s on 4 vCPUs (AMD EPYC).", "r²SCAN-D3 relaxation, 6 runs (77 to 82 atoms): 144 to 432 s each on 16 vCPUs (AMD EPYC, Intel Xeon).", "r²SCAN-D3 single point, 6 runs (77 to 82 atoms): 9 to 23 s each on 16 vCPUs (AMD EPYC).", "HSE06 single point, 6 runs (77 to 82 atoms): 21 to 41 s each on 16 vCPUs (AMD EPYC, Intel Xeon)."]}